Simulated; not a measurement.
{"material": "Cmcm TaB(001) on C2/c Lu₂SiO₅(20-1)", "family": "metals on semiconductors and insulators", "design": {"substrate": "Lu2SiO5", "film": "TaB", "fit": 1}, "method": "One abrupt interface between two stoichiometric slabs in vacuum, at 0 K, with the film strained to the substrate. Indices are on the axes of each space group's standard setting. Each crystal was relaxed beforehand in r²SCAN+rVV10 in VASP. The learned potential PET-MAD ranked its faces and endings, and with D3 chose the arrangement, and but for magnetic metals and some other magnets set the film's thinning and inner displacements and each slab's far face, which DFT holds as they are. r²SCAN+rVV10 in our DFT code (PAW, 480 eV, dipole correction) relaxed up to 6 Å on each side of the interface, and the same atoms of each slab alone, for up to three pairs of endings. The values are those of the pair with the highest work of separation less the cost of its two cuts, which is the potential's less what the bare slabs gain in DFT. Band edges are those of the unstrained bulk crystals in HSE06, plus any spin–orbit shift from r²SCAN in VASP, lined up by the atoms' potentials in each slab's middle, and followed to the interface along any field there.", "check_against_measurements": {"summary": "The barriers were compared with published measurements on 249 pairs, whatever face was measured and with a pair's two barriers related by its measured gap, and were 0.45 eV off for electrons and 0.53 for holes (root mean square), with the largest misses on wide gaps. Their differences between two substrates under one metal beat predicting none, though for electrons only narrowly without the gaps of over 5 eV, but those between two metals on one substrate didn't: they were 0.44 eV off against 0.38, though 70% of those measured at 0.2 eV or more had the right sign. The works were compared with those of 62 pairs, mostly from liquid drops on ceramics or glass and then raised by 28% (the median by which the solid metals' calculated surface energies exceed their liquids' measured surface tensions), and were 0.76 J/m² too high on average, most of all on nitrides, SiC and diamond, and their differences were worse than predicting none (1.04 against 0.54 J/m²). The dipole is unchecked. Where two metals' barriers were calculated to differ by 0.65 eV or more, the measured difference was typically a third of that, so a ranking of metals is the calculation's, and may not hold in real contacts. The 25 electron barriers that were calculated at 0.6 eV or less, with 1.5 eV or more for holes, were 0.5 eV too low on average. About a fifth of the library was added after this comparison: most of its magnets, ordered alloys and semimetals, every crystal of over 24 atoms, and those with Pr, Nd or a noble gas. Eleven electron barriers with those metals, seven of them Cr's, were then 0.77 eV off, or 0.43 without Cr on BN, which was 2.2 eV too low. Three more were stopped unfinished.", "properties": {"electron barrier": {"bar": "missed, with an error in a change of substrate of 0.63 eV, against a bar of 0.40 and 1.31 for predicting no change", "least_change_taken_as_resolved": "0.65 eV"}, "hole barrier": {"bar": "missed, with an error in a change of substrate of 0.80 eV, against a bar of 0.40 and 1.71 for predicting no change", "least_change_taken_as_resolved": "0.8 eV"}}, "failed": {"a barrier's change between two metals on one substrate": "an error of 0.44 eV, against a bar of 0.40 and 0.38 for predicting no change", "work of separation": "an error in a change of 1.04 J/m², against a bar of 0.45 and 0.54 for predicting no change"}}, "known_limit": "Against measurements of liquid metals on crystals with a gap, this method's works of separation did worse than predicting no change. They are those of ideal, clean faces, and can be many times the measured ones, above all on diamond, SiC and nitrides. Where our DFT code holds a lanthanide's 4f shell in the core, it uses pslibrary's PAW files with an added f projector. That projector was set by agreement with VASP, so a repeat in VASP isn't wholly independent.", "warnings": ["The 4f electrons of Lu are held in the core, as for a trivalent atom, by pslibrary's PAW files with an added f projector that was set by agreement with VASP.", "Only those faces of Lu₂SiO₅ that have small cells were tried, so it may have one of lower energy.", "Nothing tests how far the two crystals would react in time, or whether this interface could be grown. Other faces, endings or oxygen contents can give very different values."], "substrate": {"formula": "Lu2SiO5", "space_group": "C2/c", "lattice_lengths_A": [14.141, 6.564, 10.09], "face": "(20-1)", "cells_in_the_ending": 1, "outer_planes_before_relaxing": "O, LuO at 1.1 Å, LuSiO at 1.4 Å, O₂ at 1.6 Å", "on_the_relaxed_bare_face": "each element's outermost atom lies at a depth of 0.0 Å for O, 1.0 Å for Lu and 1.1 Å for Si", "hse06_gap_eV": 6.52, "r2scan_rvv10_gap_without_spin_orbit_coupling_eV": 5.37, "spin_orbit_coupling_included": true, "bare_ionisation_energy_eV": 7.61, "bare_electron_affinity_eV": 1.09}, "film": {"formula": "TaB", "space_group": "Cmcm", "lattice_lengths_A": [3.273, 8.664, 3.15], "face": "(001)", "cells_in_the_ending": 1, "outer_planes_before_relaxing": "TaB, TaB at 1.6 Å", "on_the_relaxed_bare_face": "each element's outermost atom lies at a depth of 0.0 Å for Ta and 0.0 Å for B", "note": "The lattice lengths are the unstrained crystal's, and the bare levels the strained film's.", "bare_work_function_eV": 3.69}, "fit": "4 cells of TaB(001) on 1 of Lu₂SiO₅(20-1), with [100] along [010], in 57.2 Å² and 160 atoms; the film is strained by +0.6% and +0.3% in the plane and −0.1% along its normal", "values": {"electron_barrier_eV": 1.95, "hole_barrier_eV": 4.57, "work_of_separation_J_per_m2": 1.62, "shortest_distance_across_A": 1.97, "interface_dipole_eV": 0.65}, "standard_errors": {}, "definitions": {"electron_barrier_eV": "The substrate's conduction edge less the Fermi level.", "hole_barrier_eV": "The Fermi level less the substrate's valence edge.", "work_of_separation_J_per_m2": "The energy to part the interface into two relaxed slabs, with the film still strained.", "shortest_distance_across_A": "The shortest distance between an atom of the substrate and one of the film.", "interface_dipole_eV": "How far joining raises the film's levels against the substrate's, from where a common vacuum level puts them."}, "search": ["the learned potential PET-MAD, with D3's dispersion, relaxed 32 placings, and has a work of separation of 1.83 J/m² for this one", "Lu₂SiO₅ ends, before relaxing and in one cell of its face, in O, LuO at 1.1 Å, LuSiO at 1.4 Å, O₂ at 1.6 Å", "TaB ends, before relaxing and in one cell of its face, in TaB, TaB at 1.6 Å"], "other_endings": [], "bonding": "shortest distance across 1.97 Å (Ta–O, the film's atom first); contacts within 1.17 times their covalent radii and 0.7 Å of both atoms' shortest: Ta–O 3.5 per nm² at 1.97–2.07 Å, B–Lu 1.7 per nm² at 2.73 Å, Ta–Lu 1.7 per nm² at 3.01 Å", "structure": {"cell_A": [[6.564, 0.0, 0.0], [-3.282, 8.717, 0.0], [0.0, 0.0, 46.08]], "symbols": "O O Lu O Si Lu O O O O Lu Si O Lu O O O O Lu O Si Lu O O O O Lu Si O Lu O O O O Lu O Si Lu O O O O Lu Si O Lu O O O O Lu O Si Lu O O O O Lu Si O Lu O O O O Lu O Si Lu O O O O Lu Si O Lu O O O O Lu O Si Lu O O O O Lu Si O Lu O O Ta B Ta B Ta B Ta B Ta B Ta B Ta B Ta B Ta B Ta B Ta B Ta B Ta B Ta B Ta B Ta B Ta B Ta B Ta B Ta B Ta B Ta B Ta B Ta B Ta B Ta B Ta B Ta B Ta B Ta B Ta B Ta B", "substrate_atoms": 96, "positions_from_the_learned_potential_A": [[3.0, 0.6, 6.52], [0.32, 5.48, 7.08], [-1.73, 4.91, 7.48], [-1.77, 7.11, 7.51], [2.69, 1.71, 7.62], [0.31, 7.59, 7.7], [3.69, 3.02, 7.44], [2.41, 8.33, 7.97], [3.31, 0.99, 9.01], [3.08, 5.72, 8.53], [5.48, 1.73, 8.53], [3.55, 7.3, 8.52], [1.18, 2.22, 8.04], [1.33, 4.48, 8.64], [-0.8, 3.9, 9.05], [0.72, 6.45, 9.65], [-2.45, 7.8, 9.96], [5.95, 1.6, 10.54], [1.68, 1.03, 10.73], [1.41, 3.58, 10.88], [0.56, 6.83, 11.21], [-0.79, 3.77, 11.2], [-0.06, 8.3, 11.46], [3.78, 4.67, 11.33], [-0.43, 5.78, 11.95], [3.25, 2.14, 11.87], [-2.46, 6.75, 11.93], [2.67, 3.66, 11.93], [1.92, 6.9, 12.13], [4.96, 0.75, 12.28], [0.64, 0.2, 12.49], [-0.98, 2.74, 13.1], [2.3, 4.1, 13.44], [3.93, 6.64, 14.05], [1.68, 6.09, 14.26], [1.92, 8.66, 14.41], [-0.61, 3.18, 14.6], [0.82, 0.08, 14.61], [-0.04, 4.7, 14.73], [2.81, 1.01, 14.75], [0.47, 2.16, 15.26], [0.04, 7.19, 15.27], [2.46, 3.09, 15.4], [0.61, 8.71, 15.4], [4.65, 3.23, 15.59], [-1.68, 5.8, 15.74], [2.64, 5.25, 15.96], [-2.3, 7.79, 16.56], [4.26, 0.43, 16.91], [2.64, 2.98, 17.51], [4.88, 2.42, 17.73], [4.65, 4.99, 17.88], [-2.67, 8.23, 18.07], [2.46, 5.13, 18.08], [0.04, 1.03, 18.2], [0.47, 6.07, 18.21], [2.81, 7.21, 18.72], [-0.04, 3.53, 18.74], [0.82, 8.14, 18.86], [-0.61, 5.04, 18.87], [-1.36, 8.29, 19.06], [1.68, 2.14, 19.21], [3.93, 1.58, 19.43], [2.3, 4.13, 20.03], [-0.98, 5.48, 20.37], [0.64, 8.03, 20.98], [-1.6, 7.47, 21.2], [1.92, 1.32, 21.34], [2.69, 4.54, 21.53], [4.11, 1.44, 21.58], [3.29, 6.04, 21.68], [-0.46, 2.4, 21.75], [3.73, 3.53, 22.27], [3.27, 8.62, 22.19], [-0.81, 4.47, 22.3], [0.64, 1.38, 22.38], [1.38, 4.6, 22.5], [1.63, 7.16, 22.63], [-0.6, 6.6, 22.91], [4.04, 0.31, 23.61], [1.04, 1.81, 23.89], [-0.47, 4.37, 24.48], [1.72, 3.82, 24.63], [1.53, 6.24, 24.71], [3.91, 0.83, 25.14], [-0.72, 6.51, 24.99], [3.22, 2.31, 25.29], [-2.62, 7.59, 24.79], [-0.32, 8.49, 26.01], [3.68, 5.12, 25.53], [0.88, 0.83, 26.0], [2.91, 6.56, 25.51], [5.37, 1.2, 25.71], [5.08, 3.35, 25.99], [0.74, 3.07, 26.5], [2.46, 7.41, 26.78], [0.86, 6.07, 39.56], [4.14, 0.09, 39.5], [-0.78, 7.95, 38.08], [-0.78, 5.42, 37.99], [0.86, 6.14, 36.45], [0.86, 8.71, 36.44], [-0.78, 7.96, 34.88], [-0.78, 5.39, 34.88], [0.86, 6.13, 33.3], [0.86, 8.71, 33.32], [-0.78, 7.95, 31.74], [-0.78, 5.38, 31.73], [0.85, 6.13, 30.1], [0.86, 8.69, 30.22], [-0.7, 8.04, 28.55], [-0.8, 5.29, 28.61], [2.5, 1.71, 39.56], [2.5, 4.45, 39.5], [0.86, 3.59, 38.08], [0.86, 1.06, 37.99], [2.5, 1.78, 36.45], [2.5, 4.35, 36.44], [0.86, 3.6, 34.88], [0.86, 1.03, 34.88], [2.5, 1.77, 33.31], [2.5, 4.35, 33.32], [0.85, 3.59, 31.74], [0.87, 1.01, 31.75], [2.49, 1.76, 30.14], [2.46, 4.31, 30.24], [0.86, 3.61, 28.47], [0.88, 0.89, 28.68], [4.14, 6.07, 39.56], [0.86, 0.09, 39.5], [2.5, 7.95, 38.08], [2.5, 5.42, 37.99], [4.14, 6.14, 36.45], [-2.42, 8.71, 36.44], [2.5, 7.96, 34.88], [2.5, 5.39, 34.88], [4.14, 6.13, 33.3], [-2.42, 8.7, 33.32], [2.51, 7.95, 31.74], [2.5, 5.38, 31.75], [4.14, 6.14, 30.11], [-2.4, 8.64, 30.17], [2.47, 7.98, 28.61], [2.48, 5.21, 28.76], [5.78, 1.71, 39.56], [-0.78, 4.45, 39.5], [4.14, 3.59, 38.08], [4.14, 1.06, 37.99], [5.78, 1.78, 36.45], [-0.78, 4.35, 36.44], [4.14, 3.6, 34.88], [4.14, 1.03, 34.88], [5.79, 1.77, 33.31], [-0.78, 4.35, 33.32], [4.15, 3.6, 31.74], [4.14, 1.02, 31.76], [5.81, 1.77, 30.13], [-0.76, 4.32, 30.16], [4.1, 3.6, 28.76], [4.16, 0.97, 28.76]], "relaxed_positions_A": [[3.0, 0.6, 6.52], [0.32, 5.48, 7.08], [-1.73, 4.91, 7.48], [-1.77, 7.11, 7.51], [2.69, 1.71, 7.62], [0.31, 7.59, 7.7], [3.69, 3.02, 7.44], [2.41, 8.33, 7.97], [3.31, 0.99, 9.01], [3.08, 5.72, 8.53], [5.48, 1.73, 8.53], [3.55, 7.3, 8.52], [1.18, 2.22, 8.04], [1.33, 4.48, 8.64], [-0.8, 3.9, 9.05], [0.72, 6.45, 9.65], [-2.45, 7.8, 9.96], [5.95, 1.6, 10.54], [1.68, 1.03, 10.73], [1.41, 3.58, 10.88], [0.56, 6.83, 11.21], [-0.79, 3.77, 11.2], [-0.06, 8.3, 11.46], [3.78, 4.67, 11.33], [-0.43, 5.78, 11.95], [3.25, 2.14, 11.87], [-2.46, 6.75, 11.93], [2.67, 3.66, 11.93], [1.92, 6.9, 12.13], [4.96, 0.75, 12.28], [0.64, 0.2, 12.49], [-0.98, 2.74, 13.1], [2.3, 4.1, 13.44], [3.93, 6.64, 14.05], [1.68, 6.09, 14.26], [1.92, 8.66, 14.41], [-0.61, 3.18, 14.6], [0.82, 0.08, 14.61], [-0.04, 4.7, 14.73], [2.81, 1.01, 14.75], [0.47, 2.16, 15.26], [0.04, 7.19, 15.27], [2.46, 3.09, 15.4], [0.61, 8.71, 15.4], [4.65, 3.23, 15.59], [-1.68, 5.8, 15.74], [2.64, 5.25, 15.96], [-2.3, 7.79, 16.56], [4.26, 0.43, 16.91], [2.64, 2.98, 17.51], [4.88, 2.42, 17.73], [4.65, 4.99, 17.88], [-2.67, 8.23, 18.07], [2.46, 5.13, 18.08], [0.04, 1.03, 18.2], [0.47, 6.07, 18.21], [2.81, 7.21, 18.72], [-0.04, 3.53, 18.74], [0.82, 8.14, 18.86], [-0.61, 5.04, 18.87], [-1.36, 8.29, 19.06], [1.68, 2.14, 19.21], [3.93, 1.58, 19.43], [2.3, 4.13, 20.03], [-0.98, 5.48, 20.37], [0.64, 8.03, 20.98], [-1.6, 7.47, 21.2], [1.92, 1.32, 21.34], [2.71, 4.55, 21.53], [4.12, 1.43, 21.56], [3.27, 6.08, 21.65], [-0.45, 2.42, 21.67], [3.8, 3.54, 22.18], [3.23, 8.64, 22.07], [-0.76, 4.45, 22.28], [0.61, 1.39, 22.34], [1.42, 4.58, 22.54], [1.65, 7.2, 22.65], [-0.58, 6.59, 22.83], [4.01, 0.36, 23.51], [0.94, 1.8, 23.87], [-0.52, 4.39, 24.43], [1.63, 3.82, 24.7], [1.4, 6.29, 24.78], [3.78, 0.87, 25.04], [-0.85, 6.51, 24.85], [3.17, 2.39, 25.16], [-2.77, 7.53, 24.49], [-0.51, 8.52, 25.82], [3.62, 5.13, 25.45], [0.69, 0.75, 25.92], [2.86, 6.57, 25.43], [5.23, 1.19, 25.67], [5.01, 3.35, 25.92], [0.62, 3.0, 26.45], [2.8, 7.54, 26.71], [0.78, 6.02, 39.52], [4.06, 0.04, 39.47], [-0.86, 7.91, 38.04], [-0.87, 5.37, 37.96], [0.78, 6.09, 36.41], [0.78, 8.66, 36.41], [-0.86, 7.91, 34.84], [-0.86, 5.34, 34.84], [0.77, 6.08, 33.26], [0.77, 8.66, 33.28], [-0.86, 7.91, 31.7], [-0.86, 5.35, 31.69], [0.76, 6.1, 30.05], [0.78, 8.65, 30.19], [-0.8, 8.02, 28.59], [-0.89, 5.23, 28.58], [2.42, 1.66, 39.52], [2.42, 4.4, 39.47], [0.78, 3.55, 38.04], [0.78, 1.01, 37.96], [2.42, 1.73, 36.41], [2.42, 4.3, 36.41], [0.78, 3.55, 34.84], [0.78, 0.98, 34.84], [2.41, 1.72, 33.27], [2.41, 4.3, 33.28], [0.77, 3.55, 31.71], [0.77, 0.98, 31.72], [2.4, 1.72, 30.1], [2.36, 4.28, 30.2], [0.77, 3.56, 28.44], [0.79, 0.88, 28.65], [4.06, 6.02, 39.52], [0.78, 0.04, 39.47], [2.42, 7.91, 38.04], [2.42, 5.37, 37.96], [4.06, 6.09, 36.41], [-2.51, 8.66, 36.41], [2.42, 7.91, 34.84], [2.42, 5.34, 34.84], [4.06, 6.08, 33.26], [-2.51, 8.66, 33.28], [2.41, 7.91, 31.7], [2.41, 5.35, 31.71], [4.05, 6.1, 30.07], [-2.5, 8.61, 30.14], [2.41, 7.96, 28.59], [2.39, 5.19, 28.68], [5.7, 1.66, 39.52], [-0.86, 4.4, 39.47], [4.06, 3.55, 38.04], [4.06, 1.01, 37.96], [5.7, 1.73, 36.41], [-0.87, 4.3, 36.41], [4.06, 3.55, 34.84], [4.06, 0.98, 34.84], [5.69, 1.72, 33.27], [-0.87, 4.31, 33.28], [4.06, 3.57, 31.7], [4.06, 0.98, 31.72], [5.72, 1.73, 30.09], [-0.84, 4.27, 30.13], [4.0, 3.57, 28.75], [4.08, 0.94, 28.71]], "largest_force_eV_per_A": 0.07}, "run_times": ["structure search with the learned potential PET-MAD and D3 (160 atoms): 366 s on 16 vCPUs (Intel Xeon).", "r²SCAN+rVV10 potentials and edges of a bulk crystal in our DFT code (32 atoms): 26 s on 16 vCPUs (AMD EPYC).", "HSE06 band edges of a bulk crystal in our DFT code (32 atoms): 62 s on 60 vCPUs (AMD EPYC).", "r²SCAN+rVV10 relaxation of a slab in our DFT code, 2 runs (96 to 160 atoms): 551 to 3,638 s each on 16 vCPUs (AMD EPYC, Intel Xeon).", "r²SCAN+rVV10 single point of a slab in our DFT code, 2 runs (96 to 160 atoms): 379 to 3,575 s each on 16 vCPUs (AMD EPYC).", "r²SCAN+rVV10 relaxation of a slab in our DFT code (64 atoms): 44 s on 16 vCPUs (AMD EPYC).", "r²SCAN+rVV10 single point of a slab in our DFT code (64 atoms): 23 s on 16 vCPUs (AMD EPYC)."]}